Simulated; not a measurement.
{"material": "I4/mcm CuAl₂(110) on R-3 ZnSnF₆(01-12)", "family": "metals on semiconductors and insulators", "design": {"substrate": "ZnSnF6", "film": "CuAl2", "fit": 1}, "method": "One abrupt interface between two stoichiometric slabs in vacuum, at 0 K, with the film strained to the substrate. Indices are on the axes of each space group's standard setting. Each crystal was relaxed beforehand in r²SCAN+rVV10 in VASP. The learned potential PET-MAD ranked its faces and endings, and with D3 chose the arrangement, and but for magnetic metals and some other magnets set the film's thinning and inner displacements and each slab's far face, which DFT holds as they are. r²SCAN+rVV10 in our DFT code (PAW, 480 eV, dipole correction) relaxed up to 6 Å on each side of the interface, and the same atoms of each slab alone, for up to three pairs of endings. The values are those of the pair with the highest work of separation less the cost of its two cuts, which is the potential's less what the bare slabs gain in DFT. Band edges are those of the unstrained bulk crystals in HSE06, plus any spin–orbit shift from r²SCAN in VASP, lined up by the atoms' potentials in each slab's middle, and followed to the interface along any field there.", "check_against_measurements": {"summary": "The barriers were compared with published measurements on 249 pairs, whatever face was measured and with a pair's two barriers related by its measured gap, and were 0.45 eV off for electrons and 0.53 for holes (root mean square), with the largest misses on wide gaps. Their differences between two substrates under one metal beat predicting none, though for electrons only narrowly without the gaps of over 5 eV, but those between two metals on one substrate didn't: they were 0.44 eV off against 0.38, though 70% of those measured at 0.2 eV or more had the right sign. The works were compared with those of 62 pairs, mostly from liquid drops on ceramics or glass and then raised by 28% (the median by which the solid metals' calculated surface energies exceed their liquids' measured surface tensions), and were 0.76 J/m² too high on average, most of all on nitrides, SiC and diamond, and their differences were worse than predicting none (1.04 against 0.54 J/m²). The dipole is unchecked. Where two metals' barriers were calculated to differ by 0.65 eV or more, the measured difference was typically a third of that, so a ranking of metals is the calculation's, and may not hold in real contacts. The 25 electron barriers that were calculated at 0.6 eV or less, with 1.5 eV or more for holes, were 0.5 eV too low on average. About a fifth of the library was added after this comparison: most of its magnets, ordered alloys and semimetals, every crystal of over 24 atoms, and those with Pr, Nd or a noble gas. Eleven electron barriers with those metals, seven of them Cr's, were then 0.77 eV off, or 0.43 without Cr on BN, which was 2.2 eV too low. Three more were stopped unfinished.", "properties": {"electron barrier": {"bar": "missed, with an error in a change of substrate of 0.63 eV, against a bar of 0.40 and 1.31 for predicting no change", "least_change_taken_as_resolved": "0.65 eV"}, "hole barrier": {"bar": "missed, with an error in a change of substrate of 0.80 eV, against a bar of 0.40 and 1.71 for predicting no change", "least_change_taken_as_resolved": "0.8 eV"}}, "failed": {"a barrier's change between two metals on one substrate": "an error of 0.44 eV, against a bar of 0.40 and 0.38 for predicting no change", "work of separation": "an error in a change of 1.04 J/m², against a bar of 0.45 and 0.54 for predicting no change"}}, "known_limit": "Against measurements of liquid metals on crystals with a gap, this method's works of separation did worse than predicting no change. They are those of ideal, clean faces, and can be many times the measured ones, above all on diamond, SiC and nitrides. Our DFT code often warns that a k-mesh, which is shifted off Γ, lacks the crystal's symmetry. For 107 bulk crystals with that warning, the HSE06 gaps were within 0.1 eV of VASP's. Its effect on the slabs is untested.", "warnings": ["Nothing tests how far the two crystals would react in time, or whether this interface could be grown. Other faces, endings or oxygen contents can give very different values."], "caution": "Some of these results are doubtful; see the notes after them.", "substrate": {"formula": "ZnSnF6", "space_group": "R-3", "lattice_lengths_A": [5.0, 5.0, 13.991], "face": "(01-12)", "cells_in_the_ending": 1, "outer_planes_before_relaxing": "F, F₂ at 1.3 Å, ZnSn at 1.8 Å, F₂ at 2.4 Å (the cut goes through a plane of F₂, and leaves it partly filled, with F)", "on_the_relaxed_bare_face": "each element's outermost atom lies at a depth of 0.0 Å for F, 1.7 Å for Sn and 2.0 Å for Zn", "hse06_gap_eV": 6.33, "r2scan_rvv10_gap_without_spin_orbit_coupling_eV": 4.55, "spin_orbit_coupling_included": true, "bare_ionisation_energy_eV": 11.96, "bare_electron_affinity_eV": 5.64}, "film": {"formula": "CuAl2", "space_group": "I4/mcm", "lattice_lengths_A": [5.99, 5.99, 4.791], "face": "(110)", "cells_in_the_ending": 1, "outer_planes_before_relaxing": "Al, Cu₂ at 0.8 Å, Al at 1.5 Å, Al₂ at 2.9 Å", "on_the_relaxed_bare_face": "each element's outermost atom lies at a depth of 0.0 Å for Al and 0.5 Å for Cu", "note": "The lattice lengths are the unstrained crystal's, and the bare levels the strained film's.", "bare_work_function_eV": 4.45}, "fit": "4 cells of CuAl₂(110) on 3 of ZnSnF₆(01-12), with [1-1-1] along [2-1-10], in 82.3 Å² and 192 atoms; the film is strained by +2.9% and −1.6% in the plane and −0.4% along its normal", "values": {"electron_barrier_eV": 0.4, "hole_barrier_eV": 5.93, "work_of_separation_J_per_m2": 0.95, "shortest_distance_across_A": 1.73, "interface_dipole_eV": -1.58}, "standard_errors": {"electron_barrier_eV": 0.2, "hole_barrier_eV": 0.2, "interface_dipole_eV": 0.2}, "definitions": {"electron_barrier_eV": "The substrate's conduction edge less the Fermi level.", "hole_barrier_eV": "The Fermi level less the substrate's valence edge.", "work_of_separation_J_per_m2": "The energy to part the interface into two relaxed slabs, with the film still strained.", "shortest_distance_across_A": "The shortest distance between an atom of the substrate and one of the film.", "interface_dipole_eV": "How far joining raises the film's levels against the substrate's, from where a common vacuum level puts them.", "standard_errors": "Rough allowances for tied endings, a field in a slab, charge in r²SCAN's bands or a semimetal's gap on the k-mesh. They aren't statistical, and leave out the method's own error."}, "search": ["the learned potential PET-MAD, with D3's dispersion, relaxed 32 placings of 2 pairs of endings, and has a work of separation of 0.84 J/m² for this one", "ZnSnF₆ ends, before relaxing and in one cell of its face, in F, F₂ at 1.3 Å, ZnSn at 1.8 Å, F₂ at 2.4 Å (the cut goes through a plane of F₂, and leaves it partly filled, with F)", "CuAl₂ ends, before relaxing and in one cell of its face, in Al, Cu₂ at 0.8 Å, Al at 1.5 Å, Al₂ at 2.9 Å"], "other_endings": ["in the same DFT with CuAl₂ ending in Al₂, Al at 1.3 Å, Cu₂ at 2.1 Å, Al at 2.9 Å, which ranks 0.50 J/m² behind: electron barrier 0.13 eV, hole barrier 6.19 eV, dipole −1.23 eV and work of separation 0.44 J/m², with a bare work function of 4.54 eV for CuAl₂ and Al–F nearest across (its joined cell's furthest atom, of F, moved 0.30 Å; less sure, for charge in r²SCAN's own bands)"], "bonding": "shortest distance across 1.73 Å (Al–F, the film's atom first); contacts within 1.17 times their covalent radii and 0.7 Å of both atoms' shortest: Al–F 4.9 per nm² at 1.73–1.88 Å", "structure": {"cell_A": [[5.0, 0.0, 0.0], [0.0, 16.454, 0.0], [0.0, 0.0, 44.8]], "symbols": "F F F Zn Sn F F F F F F Zn Sn F F F F F F Zn Sn F F F F F F Zn Sn F F F F F F Zn Sn F F F F F F Zn Sn F F F F F F Zn Sn F F F F F F Zn Sn F F F F F F Zn Sn F F F F F F Zn Sn F F F F F F Zn Sn F F F F F F Zn Sn F F F F F F Zn Sn F F F F F F Zn Sn F F F F F F Zn Sn F F F Al Al Al Cu Cu Al Al Al Al Cu Cu Al Al Al Al Cu Cu Al Al Al Al Cu Cu Al Al Al Al Cu Cu Al Al Al Al Cu Cu Al Al Al Al Cu Cu Al Al Al Al Cu Cu Al Al Al Al Cu Cu Al Al Al Al Cu Cu Al Al Al Al Cu Cu Al Al Al Al Cu Cu Al", "substrate_atoms": 120, "positions_from_the_learned_potential_A": [[3.21, 4.76, 6.79], [1.49, 2.9, 8.04], [0.85, 0.16, 8.09], [0.01, 1.8, 8.73], [2.48, 4.57, 8.53], [4.04, 3.46, 9.11], [3.37, 0.79, 9.12], [1.83, 4.37, 10.4], [0.79, 1.62, 10.55], [4.13, 5.19, 11.78], [3.41, 2.42, 11.78], [2.5, 4.13, 12.33], [5.0, 1.39, 12.33], [1.61, 0.37, 12.88], [0.87, 3.08, 12.88], [4.26, 1.16, 14.16], [3.24, 3.89, 14.19], [1.63, 1.98, 15.47], [0.89, 4.69, 15.47], [5.0, 0.93, 16.02], [2.5, 3.67, 16.02], [4.11, 2.65, 16.56], [3.37, 5.36, 16.56], [1.76, 3.44, 17.84], [0.74, 0.69, 17.88], [4.13, 4.26, 19.15], [3.39, 1.48, 19.16], [2.48, 3.2, 19.64], [0.0, 0.46, 19.65], [1.53, 4.86, 20.34], [0.92, 2.09, 20.35], [4.2, 0.25, 21.48], [3.33, 2.99, 21.54], [1.86, 0.94, 23.06], [1.13, 3.73, 23.26], [0.12, 16.4, 23.15], [2.79, 2.66, 23.38], [4.45, 1.65, 23.85], [3.66, 4.35, 24.01], [2.55, 2.36, 25.36], [3.21, 10.24, 6.79], [1.49, 8.38, 8.04], [0.85, 5.64, 8.09], [0.01, 7.29, 8.73], [2.48, 10.06, 8.53], [4.04, 8.94, 9.11], [3.37, 6.27, 9.12], [1.83, 9.86, 10.4], [0.79, 7.1, 10.55], [4.13, 10.68, 11.78], [3.41, 7.91, 11.78], [2.5, 9.62, 12.33], [5.0, 6.87, 12.33], [1.61, 5.86, 12.88], [0.87, 8.57, 12.88], [4.26, 6.65, 14.16], [3.24, 9.38, 14.19], [1.63, 7.46, 15.47], [0.89, 10.17, 15.47], [5.0, 6.41, 16.02], [2.5, 9.15, 16.02], [4.11, 8.14, 16.56], [3.37, 10.85, 16.56], [1.76, 8.93, 17.84], [0.74, 6.17, 17.88], [4.13, 9.74, 19.15], [3.39, 6.97, 19.16], [2.49, 8.69, 19.65], [0.0, 5.95, 19.65], [1.56, 10.36, 20.32], [0.9, 7.59, 20.31], [4.19, 5.72, 21.48], [3.23, 8.52, 21.65], [1.7, 6.44, 22.76], [0.94, 9.24, 23.25], [0.08, 5.43, 23.16], [2.57, 8.1, 23.44], [4.18, 7.05, 23.96], [3.45, 9.75, 24.2], [1.69, 7.4, 25.17], [3.21, 15.73, 6.79], [1.49, 13.87, 8.04], [0.85, 11.13, 8.09], [0.01, 12.77, 8.73], [2.48, 15.54, 8.53], [4.04, 14.43, 9.11], [3.37, 11.76, 9.12], [1.83, 15.34, 10.4], [0.79, 12.59, 10.55], [4.13, 16.16, 11.78], [3.41, 13.39, 11.78], [2.5, 15.1, 12.33], [5.0, 12.36, 12.33], [1.61, 11.34, 12.88], [0.87, 14.05, 12.88], [4.26, 12.13, 14.16], [3.24, 14.86, 14.19], [1.63, 12.95, 15.47], [0.89, 15.66, 15.47], [5.0, 11.9, 16.02], [2.5, 14.64, 16.02], [4.11, 13.62, 16.56], [3.37, 16.33, 16.56], [1.76, 14.41, 17.84], [0.74, 11.66, 17.88], [4.13, 15.23, 19.15], [3.39, 12.45, 19.16], [2.49, 14.17, 19.65], [0.0, 11.43, 19.67], [1.57, 15.87, 20.29], [0.91, 13.07, 20.33], [4.26, 11.19, 21.55], [3.3, 13.83, 21.6], [1.53, 12.03, 23.28], [0.99, 14.74, 22.68], [4.89, 10.92, 23.36], [2.55, 13.74, 23.41], [3.99, 12.56, 24.15], [3.62, 15.33, 23.98], [1.47, 14.22, 25.11], [4.87, 1.85, 38.01], [2.42, 3.12, 38.01], [4.9, 4.55, 36.76], [4.9, 0.43, 35.9], [1.15, 2.49, 35.88], [3.65, 2.49, 35.2], [1.11, 3.94, 33.81], [3.7, 5.15, 33.81], [3.66, 2.49, 32.48], [1.15, 2.5, 31.72], [4.9, 0.43, 31.73], [4.91, 4.55, 30.86], [4.82, 1.84, 29.66], [2.42, 3.1, 29.61], [4.87, 4.59, 28.06], [2.35, 4.6, 27.59], [3.67, 6.63, 27.55], [3.57, 2.46, 26.97], [2.37, 14.19, 38.01], [4.92, 15.46, 38.01], [2.4, 0.43, 36.76], [2.4, 12.77, 35.9], [3.65, 14.83, 35.88], [1.15, 14.83, 35.2], [3.61, 16.28, 33.81], [1.2, 1.04, 33.81], [1.16, 14.83, 32.48], [3.65, 14.83, 31.75], [2.41, 12.77, 31.72], [2.4, 0.43, 30.93], [2.37, 14.22, 29.65], [4.94, 15.45, 29.65], [2.36, 0.38, 28.19], [4.88, 0.4, 27.53], [1.05, 2.49, 27.6], [1.17, 14.77, 26.86], [4.87, 10.08, 38.01], [2.42, 11.35, 38.01], [4.9, 12.77, 36.76], [4.9, 8.66, 35.9], [1.15, 10.72, 35.88], [3.65, 10.72, 35.2], [1.11, 12.16, 33.81], [3.7, 13.38, 33.81], [3.66, 10.72, 32.48], [1.15, 10.72, 31.75], [4.9, 8.66, 31.73], [4.91, 12.79, 30.95], [4.88, 10.12, 29.66], [2.43, 11.3, 29.67], [4.96, 12.79, 28.22], [2.45, 12.75, 27.65], [3.68, 14.81, 27.56], [3.66, 10.7, 27.08], [2.37, 5.97, 38.01], [4.92, 7.24, 38.01], [2.4, 8.66, 36.76], [2.4, 4.54, 35.9], [3.65, 6.6, 35.88], [1.15, 6.6, 35.2], [3.61, 8.05, 33.81], [1.2, 9.27, 33.81], [1.16, 6.6, 32.48], [3.67, 6.59, 31.75], [2.41, 4.54, 31.7], [2.4, 8.65, 31.0], [2.39, 6.01, 29.65], [4.96, 7.22, 29.66], [2.38, 8.65, 28.29], [4.89, 8.67, 27.64], [1.16, 10.71, 27.49], [1.19, 6.71, 26.85]], "relaxed_positions_A": [[3.21, 4.76, 6.79], [1.49, 2.9, 8.04], [0.85, 0.16, 8.09], [0.01, 1.8, 8.73], [2.48, 4.57, 8.53], [4.04, 3.46, 9.11], [3.37, 0.79, 9.12], [1.83, 4.37, 10.4], [0.79, 1.62, 10.55], [4.13, 5.19, 11.78], [3.41, 2.42, 11.78], [2.5, 4.13, 12.33], [5.0, 1.39, 12.33], [1.61, 0.37, 12.88], [0.87, 3.08, 12.88], [4.26, 1.16, 14.16], [3.24, 3.89, 14.19], [1.63, 1.98, 15.47], [0.89, 4.69, 15.47], [5.0, 0.93, 16.02], [2.5, 3.67, 16.02], [4.11, 2.65, 16.56], [3.37, 5.36, 16.56], [1.76, 3.44, 17.84], [0.74, 0.69, 17.88], [4.13, 4.26, 19.15], [3.39, 1.48, 19.16], [2.5, 3.18, 19.69], [0.0, 0.45, 19.69], [1.57, 4.88, 20.25], [0.89, 2.14, 20.25], [4.35, 0.25, 21.52], [3.33, 2.98, 21.55], [1.81, 0.91, 22.88], [1.2, 3.63, 23.26], [0.21, 16.15, 23.34], [2.83, 2.49, 23.39], [4.52, 1.59, 23.82], [3.68, 4.19, 24.03], [2.57, 2.25, 25.38], [3.21, 10.24, 6.79], [1.49, 8.38, 8.04], [0.85, 5.64, 8.09], [0.01, 7.29, 8.73], [2.48, 10.06, 8.53], [4.04, 8.94, 9.11], [3.37, 6.27, 9.12], [1.83, 9.86, 10.4], [0.79, 7.1, 10.55], [4.13, 10.68, 11.78], [3.41, 7.91, 11.78], [2.5, 9.62, 12.33], [5.0, 6.87, 12.33], [1.61, 5.86, 12.88], [0.87, 8.57, 12.88], [4.26, 6.65, 14.16], [3.24, 9.38, 14.19], [1.63, 7.46, 15.47], [0.89, 10.17, 15.47], [5.0, 6.41, 16.02], [2.5, 9.15, 16.02], [4.11, 8.14, 16.56], [3.37, 10.85, 16.56], [1.76, 8.93, 17.84], [0.74, 6.17, 17.88], [4.13, 9.74, 19.15], [3.39, 6.97, 19.16], [2.5, 8.71, 19.69], [-0.0, 5.94, 19.67], [1.55, 10.36, 20.27], [0.87, 7.6, 20.26], [4.22, 5.65, 21.47], [3.18, 8.33, 21.58], [1.65, 6.23, 22.64], [0.79, 8.92, 23.07], [0.06, 5.26, 23.21], [2.46, 7.89, 23.35], [4.06, 6.86, 23.92], [3.3, 9.52, 24.04], [1.56, 7.2, 25.07], [3.21, 15.73, 6.79], [1.49, 13.87, 8.04], [0.85, 11.13, 8.09], [0.01, 12.77, 8.73], [2.48, 15.54, 8.53], [4.04, 14.43, 9.11], [3.37, 11.76, 9.12], [1.83, 15.34, 10.4], [0.79, 12.59, 10.55], [4.13, 16.16, 11.78], [3.41, 13.39, 11.78], [2.5, 15.1, 12.33], [5.0, 12.36, 12.33], [1.61, 11.34, 12.88], [0.87, 14.05, 12.88], [4.26, 12.13, 14.16], [3.24, 14.86, 14.19], [1.63, 12.95, 15.47], [0.89, 15.66, 15.47], [5.0, 11.9, 16.02], [2.5, 14.64, 16.02], [4.11, 13.62, 16.56], [3.37, 16.33, 16.56], [1.76, 14.41, 17.84], [0.74, 11.66, 17.88], [4.13, 15.23, 19.15], [3.39, 12.45, 19.16], [2.5, 14.17, 19.76], [-0.02, 11.44, 19.71], [1.63, 15.92, 20.21], [0.88, 13.08, 20.26], [4.17, 11.07, 21.5], [3.32, 13.85, 21.5], [1.36, 11.73, 23.01], [1.05, 14.51, 22.72], [4.84, 10.71, 23.35], [2.72, 13.54, 23.47], [4.4, 11.36, 25.19], [3.49, 15.52, 23.89], [1.04, 15.42, 25.14], [4.87, 1.98, 38.09], [2.42, 3.25, 38.09], [4.9, 4.68, 36.84], [4.9, 0.56, 35.97], [1.15, 2.62, 35.96], [3.65, 2.62, 35.28], [1.11, 4.07, 33.88], [3.7, 5.28, 33.88], [3.65, 2.62, 32.56], [1.15, 2.63, 31.81], [4.9, 0.56, 31.8], [4.9, 4.68, 30.98], [4.8, 2.02, 29.75], [2.39, 3.28, 29.66], [4.86, 4.76, 28.06], [2.36, 4.75, 27.6], [3.69, 6.82, 27.55], [3.51, 2.6, 26.96], [2.37, 14.32, 38.09], [4.92, 15.59, 38.09], [2.4, 0.56, 36.84], [2.4, 12.9, 35.97], [3.65, 14.96, 35.96], [1.15, 14.96, 35.28], [3.61, 16.41, 33.88], [1.2, 1.17, 33.88], [1.15, 14.96, 32.56], [3.65, 14.95, 31.82], [2.4, 12.9, 31.79], [2.39, 0.56, 31.08], [2.35, 14.35, 29.7], [4.93, 15.6, 29.7], [2.31, 0.59, 28.32], [4.82, 0.62, 27.7], [1.02, 2.67, 27.65], [1.13, 15.08, 26.84], [4.87, 10.21, 38.09], [2.42, 11.48, 38.09], [4.9, 12.9, 36.84], [4.9, 8.79, 35.97], [1.15, 10.85, 35.96], [3.65, 10.85, 35.28], [1.11, 12.29, 33.88], [3.7, 13.51, 33.88], [3.65, 10.85, 32.56], [1.17, 10.84, 31.8], [4.91, 8.8, 31.76], [4.91, 12.9, 31.03], [4.9, 10.27, 29.66], [2.47, 11.51, 29.68], [4.94, 12.99, 28.22], [2.42, 12.98, 27.6], [3.62, 15.03, 27.61], [3.77, 10.99, 26.79], [2.37, 6.1, 38.09], [4.92, 7.37, 38.09], [2.4, 8.79, 36.84], [2.4, 4.68, 35.97], [3.65, 6.73, 35.96], [1.15, 6.73, 35.28], [3.61, 8.18, 33.88], [1.2, 9.4, 33.88], [1.15, 6.73, 32.56], [3.67, 6.73, 31.79], [2.4, 4.69, 31.76], [2.41, 8.79, 31.01], [2.39, 6.16, 29.65], [4.95, 7.4, 29.66], [2.48, 8.9, 28.16], [4.95, 8.88, 27.6], [1.24, 10.92, 27.58], [1.21, 6.87, 26.86]], "largest_force_eV_per_A": 0.048}, "notes_on_the_results": {"warnings": ["ZnSnF₆'s bare levels, and so the dipole, are those of its partly filled plane, and may be far from a real surface's. So may the line-up, where the crystals hardly bond.", "The Fermi level has reached r²SCAN's own conduction band, whose carriers hold it back, so the barriers are less sure. The edges are read just behind the relaxed atoms.", "The joined cell has rearranged, moving an atom of F in ZnSnF₆ by 2.1 Å, and another search could end elsewhere.", "The crystals have begun to react or mix, and the values include that. These atoms have lost at least half of their shortest bonds to their own crystal, and are bonded to the other: 2 F of ZnSnF₆ (from Sn to Al)."]}, "run_times": ["structure search with the learned potential PET-MAD and D3 (192 atoms): 519 s on 16 vCPUs (AMD EPYC).", "r²SCAN+rVV10 potentials and edges of a bulk crystal in our DFT code (8 atoms): 4 s on 16 vCPUs (AMD EPYC).", "HSE06 band edges of a bulk crystal in our DFT code (8 atoms): 13 s on 16 vCPUs (AMD EPYC).", "r²SCAN+rVV10 relaxation of a slab in our DFT code, 5 runs (72 to 192 atoms): 87 to 1,370 s each on 16 vCPUs (AMD EPYC).", "r²SCAN+rVV10 single point of a slab in our DFT code, 5 runs (72 to 192 atoms): 65 to 904 s each on 16 vCPUs (AMD EPYC, Intel Xeon)."]}